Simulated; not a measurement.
{"material": "P-4m2 InGaAs₂(100) [zincblende (110)] on P-62m SrP(10-10)", "family": "junctions of semiconductors and insulators", "design": {"substrate": "SrP", "film": "InGaAs2", "fit": 1}, "method": "One abrupt interface between two stoichiometric slabs in vacuum, at 0 K, with the film strained to the substrate. Indices are on the axes of each space group's standard setting. Each crystal was relaxed beforehand in r²SCAN+rVV10 in VASP. The learned potential PET-MAD ranked its faces and endings, and with D3 chose the arrangement, and but for magnetic metals and some other magnets set the film's thinning and inner displacements and each slab's far face, which DFT holds as they are. r²SCAN+rVV10 in our DFT code (PAW, 480 eV, dipole correction) relaxed up to 6 Å on each side of the interface, and the same atoms of each slab alone, for up to three pairs of endings. The values are those of the pair with the highest work of separation less the cost of its two cuts, which is the potential's less what the bare slabs gain in DFT. Band edges are those of the unstrained bulk crystals in HSE06, plus any spin–orbit shift from r²SCAN in VASP, lined up by the atoms' potentials in each slab's middle, and followed to the interface along any field there.", "check_against_measurements": {"summary": "The valence offsets were compared with published measurements on 103 pairs, whatever face was measured, and the conduction offsets on 40, many of them derived from measured gaps. They were 0.91 and 0.93 eV off (root mean square). Half of the valence offsets were within 0.38 eV, but 19 missed by over 1 eV, and the worst by 3.9 eV. Sorted afterwards, those with a face that is said to be made neutral by a partly filled plane, or with a warning of a field, did no better than predicting no change, and those with a gap of over 6 eV were about 1.2 eV off. The work and the dipole are unchecked. About a fifth of the library was added after this comparison: most of its magnets, ordered alloys and semimetals, every crystal of over 24 atoms, and those with Pr, Nd or a noble gas.", "properties": {"valence offset": {"bar": "missed, with a mean error in a change of 0.92 eV, against a bar of 0.35 and 1.76 for predicting no change", "least_change_taken_as_resolved": "0.95 eV"}, "conduction offset": {"bar": "missed, with a mean error in a change of 0.70 eV, against a bar of 0.35 and 1.42 for predicting no change", "least_change_taken_as_resolved": "0.95 eV"}}}, "warnings": ["Under this face, InGaAs₂'s ordered cell has planes with unlike shares of In and Ga, where a random alloy's are alike. So its bare levels and the values belong to this ordering and ending, and needn't be the alloy's.", "InGaAs₂ is a small ordered cell, which stands for a crystal whose mixed atoms are usually disordered. Its gap and band edges may differ from a random one's by a few tenths of an eV.", "Nothing tests how far the two crystals would react in time, or whether this interface could be grown. Other faces, endings or oxygen contents can give very different values."], "caution": "Some of these results are doubtful; see the notes after them.", "substrate": {"formula": "SrP", "space_group": "P-62m", "lattice_lengths_A": [8.055, 8.055, 6.027], "face": "(10-10)", "cells_in_the_ending": 1, "outer_planes_before_relaxing": "SrP₂, Sr at 0.4 Å, Sr₂P₂ at 2.5 Å", "on_the_relaxed_bare_face": "each element's outermost atom lies at a depth of 0.0 Å for Sr and 0.1 Å for P", "hse06_gap_eV": 1.14, "r2scan_rvv10_gap_without_spin_orbit_coupling_eV": 0.73, "spin_orbit_coupling_included": true, "bare_ionisation_energy_eV": 3.21, "bare_electron_affinity_eV": 2.08}, "film": {"formula": "InGaAs2", "space_group": "P-4m2", "lattice_lengths_A": [4.129, 4.129, 5.929], "face": "(100)", "cells_in_the_ending": 1, "outer_planes_before_relaxing": "GaAs, InAs at 2.1 Å", "on_the_relaxed_bare_face": "each element's outermost atom lies at a depth of 0.0 Å for As, 0.8 Å for Ga and 2.2 Å for In", "note": "The lattice lengths are the unstrained crystal's, and the bare levels the strained film's.", "hse06_gap_eV": 0.56, "r2scan_rvv10_gap_without_spin_orbit_coupling_eV": 0.33, "spin_orbit_coupling_included": true, "bare_ionisation_energy_eV": 5.17, "bare_electron_affinity_eV": 4.61}, "fit": "2 cells of InGaAs₂(100) on 1 of SrP(10-10), with [001] along [0001], in 48.5 Å² and 96 atoms; the film is strained by +1.7% and −2.5% in the plane and −0.1% along its normal", "values": {"valence_offset_eV": -0.14, "conduction_offset_eV": -0.72, "work_of_separation_J_per_m2": 1.03, "shortest_distance_across_A": 2.42, "interface_dipole_eV": 1.81, "alignment": "between types I and II, as the two valence edges are nearly level"}, "standard_errors": {"work_of_separation_J_per_m2": 0.01, "valence_offset_eV": 0.22, "conduction_offset_eV": 0.22, "interface_dipole_eV": 0.28, "shortest_distance_across_A": 0.09}, "definitions": {"valence_offset_eV": "The film's valence edge less the substrate's.", "conduction_offset_eV": "The film's conduction edge less the substrate's.", "work_of_separation_J_per_m2": "The energy to part the interface into two relaxed slabs, with the film still strained.", "shortest_distance_across_A": "The shortest distance between an atom of the substrate and one of the film.", "interface_dipole_eV": "How far joining raises the film's levels against the substrate's, from where a common vacuum level puts them.", "standard_errors": "Rough allowances for tied endings, a field in a slab, charge in r²SCAN's bands or a semimetal's gap on the k-mesh. They aren't statistical, and leave out the method's own error."}, "search": ["the learned potential PET-MAD, with D3's dispersion, relaxed 32 placings of 2 pairs of endings, and has a work of separation of 1.02 J/m² for this one", "SrP ends, before relaxing and in one cell of its face, in SrP₂, Sr at 0.4 Å, Sr₂P₂ at 2.5 Å", "InGaAs₂ ends, before relaxing and in one cell of its face, in GaAs, InAs at 2.1 Å", "InGaAs₂'s indices are on its ordered cell's axes, and its (100) is the (110) face of its parent zincblende"], "other_endings": ["in the same DFT with InGaAs₂ ending in InAs, GaAs at 2.1 Å, which ranks 0.01 J/m² behind: valence offset −0.31 eV, conduction offset −0.88 eV, dipole +1.42 eV and work of separation 1.02 J/m², with a bare ionisation energy of 4.94 eV for InGaAs₂ and In–P nearest across (its joined cell's furthest atom, of In, moved 0.79 Å; less sure, for charge in r²SCAN's own bands and states deep in a bare slab's gap)", "another pair of endings ties with the first, in this ranking or in the potential's alone, so its values could have come first"], "bonding": "shortest distance across 2.42 Å (Ga–P, the film's atom first); contacts within 1.17 times their covalent radii and 0.7 Å of both atoms' shortest: Ga–P 2.1 per nm² at 2.42 Å, As–Sr 6.2 per nm² at 3.02–3.65 Å, Ga–Sr 2.1 per nm² at 3.64 Å", "structure": {"cell_A": [[6.027, 0.0, 0.0], [0.0, 8.055, 0.0], [0.0, 0.0, 64.8]], "symbols": "Sr P P Sr Sr Sr P P Sr P P Sr Sr P P Sr Sr Sr P P Sr P P Sr Sr P P Sr Sr Sr P P Sr P P Sr Sr P P Sr Sr Sr P P Sr P P Sr In As Ga As In As Ga As In As Ga As In As Ga As In As Ga As In As Ga As In As Ga As In As Ga As In As Ga As In As Ga As In As Ga As In As Ga As", "substrate_atoms": 48, "positions_from_the_learned_potential_A": [[3.01, 5.83, 6.85], [4.91, 8.03, 7.04], [1.12, 8.03, 7.04], [0.0, 2.64, 7.13], [6.02, 6.46, 9.32], [3.01, 1.12, 9.24], [4.15, 4.02, 9.16], [1.88, 4.03, 9.16], [0.0, 2.8, 11.38], [4.87, 0.0, 11.58], [1.15, 0.0, 11.58], [3.01, 5.48, 11.77], [3.01, 1.45, 13.72], [4.87, 4.03, 13.9], [1.15, 4.03, 13.9], [0.0, 6.83, 14.11], [0.0, 2.45, 16.23], [3.01, 5.15, 16.23], [4.14, 8.05, 16.23], [1.89, 8.05, 16.23], [0.0, 6.83, 18.35], [4.87, 4.03, 18.56], [1.15, 4.03, 18.56], [3.01, 1.45, 18.75], [3.01, 5.48, 20.69], [4.87, 8.05, 20.88], [1.15, 8.05, 20.88], [0.0, 2.8, 21.08], [0.0, 6.48, 23.21], [3.01, 1.12, 23.21], [4.14, 4.03, 23.21], [1.89, 4.03, 23.21], [0.0, 2.8, 25.33], [4.87, 0.0, 25.53], [1.15, 0.0, 25.53], [3.01, 5.48, 25.72], [3.01, 1.45, 27.67], [4.87, 4.03, 27.86], [1.15, 4.03, 27.86], [6.02, 6.82, 28.09], [0.02, 2.38, 30.09], [3.01, 5.18, 30.2], [4.13, 0.03, 30.22], [1.88, 0.01, 30.29], [5.94, 6.85, 32.37], [4.93, 4.07, 32.13], [1.09, 4.03, 32.51], [3.1, 1.75, 32.74], [3.48, 5.66, 57.3], [2.03, 7.67, 57.95], [0.9, 7.68, 55.76], [5.51, 5.66, 55.7], [3.89, 5.66, 53.61], [2.23, 7.68, 53.64], [0.89, 7.68, 51.57], [5.51, 5.67, 51.57], [3.9, 5.65, 49.51], [2.26, 7.66, 49.51], [0.89, 7.68, 47.44], [5.51, 5.67, 47.44], [3.9, 5.65, 45.38], [2.26, 7.66, 45.38], [0.89, 7.68, 43.32], [5.51, 5.67, 43.32], [3.9, 5.65, 41.25], [2.26, 7.66, 41.25], [0.84, 7.7, 39.27], [5.53, 5.63, 39.21], [3.84, 5.59, 37.22], [2.35, 7.72, 37.33], [0.53, 7.63, 35.82], [5.27, 5.78, 35.07], [3.48, 1.63, 57.3], [2.03, 3.64, 57.95], [0.9, 3.65, 55.76], [5.51, 1.63, 55.7], [3.89, 1.64, 53.61], [2.23, 3.65, 53.64], [0.89, 3.65, 51.57], [5.51, 1.64, 51.57], [3.9, 1.62, 49.51], [2.26, 3.63, 49.51], [0.89, 3.65, 47.44], [5.51, 1.64, 47.44], [3.9, 1.62, 45.38], [2.26, 3.63, 45.38], [0.89, 3.65, 43.32], [5.51, 1.64, 43.32], [3.9, 1.62, 41.25], [2.26, 3.63, 41.25], [0.93, 3.61, 39.15], [5.47, 1.65, 39.14], [3.98, 1.69, 36.96], [2.19, 3.61, 36.96], [0.67, 3.76, 34.9], [5.55, 1.49, 34.75]], "relaxed_positions_A": [[3.01, 5.83, 6.85], [4.91, 8.03, 7.04], [1.12, 8.03, 7.04], [0.0, 2.64, 7.13], [6.02, 6.46, 9.32], [3.01, 1.12, 9.24], [4.15, 4.02, 9.16], [1.88, 4.03, 9.16], [0.0, 2.8, 11.38], [4.87, 0.0, 11.58], [1.15, 0.0, 11.58], [3.01, 5.48, 11.77], [3.01, 1.45, 13.72], [4.87, 4.03, 13.9], [1.15, 4.03, 13.9], [0.0, 6.83, 14.11], [0.0, 2.45, 16.23], [3.01, 5.15, 16.23], [4.14, 8.05, 16.23], [1.89, 8.05, 16.23], [0.0, 6.83, 18.35], [4.87, 4.03, 18.56], [1.15, 4.03, 18.56], [3.01, 1.45, 18.75], [3.01, 5.48, 20.69], [4.87, 8.05, 20.88], [1.15, 8.05, 20.88], [0.0, 2.8, 21.08], [0.0, 6.48, 23.21], [3.01, 1.12, 23.21], [4.14, 4.03, 23.21], [1.89, 4.03, 23.21], [0.0, 2.8, 25.33], [4.87, 0.0, 25.53], [1.15, 0.0, 25.53], [3.01, 5.48, 25.72], [3.01, 1.45, 27.67], [4.87, 4.03, 27.86], [1.15, 4.03, 27.86], [6.03, 6.82, 28.08], [0.03, 2.39, 30.09], [3.01, 5.18, 30.19], [4.13, 0.03, 30.22], [1.9, 0.01, 30.29], [5.94, 6.84, 32.33], [4.94, 4.07, 32.16], [1.11, 4.05, 32.5], [3.09, 1.73, 32.7], [3.48, 5.65, 57.31], [2.04, 7.66, 57.96], [0.9, 7.67, 55.77], [5.52, 5.65, 55.71], [3.9, 5.66, 53.62], [2.23, 7.67, 53.65], [0.89, 7.67, 51.58], [5.51, 5.66, 51.58], [3.91, 5.64, 49.52], [2.26, 7.65, 49.52], [0.89, 7.67, 47.45], [5.51, 5.66, 47.45], [3.91, 5.64, 45.39], [2.26, 7.65, 45.39], [0.89, 7.67, 43.33], [5.51, 5.66, 43.33], [3.91, 5.64, 41.26], [2.26, 7.65, 41.26], [0.83, 7.68, 39.27], [5.53, 5.61, 39.21], [3.82, 5.58, 37.21], [2.35, 7.72, 37.34], [0.5, 7.61, 35.84], [5.24, 5.76, 35.06], [3.48, 1.62, 57.31], [2.04, 3.63, 57.96], [0.9, 3.64, 55.77], [5.52, 1.62, 55.71], [3.9, 1.63, 53.62], [2.23, 3.64, 53.65], [0.89, 3.64, 51.58], [5.51, 1.63, 51.58], [3.91, 1.61, 49.52], [2.26, 3.62, 49.52], [0.89, 3.64, 47.45], [5.51, 1.63, 47.45], [3.91, 1.61, 45.39], [2.26, 3.62, 45.39], [0.89, 3.64, 43.33], [5.51, 1.63, 43.33], [3.91, 1.61, 41.26], [2.26, 3.62, 41.26], [0.94, 3.6, 39.15], [5.47, 1.65, 39.15], [3.98, 1.69, 36.96], [2.18, 3.6, 36.96], [0.66, 3.74, 34.86], [5.51, 1.49, 34.76]], "largest_force_eV_per_A": 0.035}, "notes_on_the_results": {"warnings": ["Alone, the slab of SrP has states deep in its gap, as a face that isn't fully reconstructed does. Its bare levels, the dipole and the work may therefore be far from a real surface's, and so may the line-up where the crystals hardly bond.", "In r²SCAN's narrower gaps the two crystals' bands overlap, so charge that passes between them may make the offsets too small."]}, "run_times": ["structure search with the learned potential PET-MAD and D3 (96 atoms): 154 s on 16 vCPUs (AMD EPYC).", "r²SCAN+rVV10 potentials and edges of a bulk crystal in our DFT code, 2 runs (4 to 12 atoms): 6 to 7 s each on 16 vCPUs (AMD EPYC).", "HSE06 band edges of a bulk crystal in our DFT code, 2 runs (4 to 12 atoms): 7 to 15 s each on 16 vCPUs (AMD EPYC).", "r²SCAN+rVV10 relaxation of a slab in our DFT code, 5 runs (48 to 96 atoms): 27 to 291 s each on 16 vCPUs (AMD EPYC, Intel Xeon).", "r²SCAN+rVV10 single point of a slab in our DFT code, 5 runs (48 to 96 atoms): 32 to 389 s each on 16 vCPUs (AMD EPYC)."]}